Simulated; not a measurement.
{"material": "P4₂/mmc PtS(110) on C2/c Nb₂O₅(001)", "family": "junctions of semiconductors and insulators", "design": {"substrate": "Nb2O5", "film": "PtS", "fit": 1}, "method": "One abrupt interface between two stoichiometric slabs in vacuum, at 0 K, with the film strained to the substrate. Indices are on the axes of each space group's standard setting. Each crystal was relaxed beforehand in r²SCAN+rVV10 in VASP. The learned potential PET-MAD ranked its faces and endings, and with D3 chose the arrangement, and but for magnetic metals and some other magnets set the film's thinning and inner displacements and each slab's far face, which DFT holds as they are. r²SCAN+rVV10 in our DFT code (PAW, 480 eV, dipole correction) relaxed up to 6 Å on each side of the interface, and the same atoms of each slab alone, for up to three pairs of endings. The values are those of the pair with the highest work of separation less the cost of its two cuts, which is the potential's less what the bare slabs gain in DFT. Band edges are those of the unstrained bulk crystals in HSE06, plus any spin–orbit shift from r²SCAN in VASP, lined up by the atoms' potentials in each slab's middle, and followed to the interface along any field there.", "check_against_measurements": {"summary": "The valence offsets were compared with published measurements on 103 pairs, whatever face was measured, and the conduction offsets on 40, many of them derived from measured gaps. They were 0.91 and 0.93 eV off (root mean square). Half of the valence offsets were within 0.38 eV, but 19 missed by over 1 eV, and the worst by 3.9 eV. Sorted afterwards, those with a face that is said to be made neutral by a partly filled plane, or with a warning of a field, did no better than predicting no change, and those with a gap of over 6 eV were about 1.2 eV off. The work and the dipole are unchecked. About a fifth of the library was added after this comparison: most of its magnets, ordered alloys and semimetals, every crystal of over 24 atoms, and those with Pr, Nd or a noble gas.", "properties": {"valence offset": {"bar": "missed, with a mean error in a change of 0.92 eV, against a bar of 0.35 and 1.76 for predicting no change", "least_change_taken_as_resolved": "0.95 eV"}, "conduction offset": {"bar": "missed, with a mean error in a change of 0.70 eV, against a bar of 0.35 and 1.42 for predicting no change", "least_change_taken_as_resolved": "0.95 eV"}}}, "known_limit": "Our DFT code often warns that a k-mesh, which is shifted off Γ, lacks the crystal's symmetry. For 107 bulk crystals with that warning, the HSE06 gaps were within 0.1 eV of VASP's. Its effect on the slabs is untested.", "warnings": ["Nothing tests how far the two crystals would react in time, or whether this interface could be grown. Other faces, endings or oxygen contents can give very different values."], "caution": "Some of these results are doubtful; see the notes after them.", "substrate": {"formula": "Nb2O5", "space_group": "C2/c", "lattice_lengths_A": [12.77, 4.868, 5.545], "face": "(001)", "cells_in_the_ending": 1, "outer_planes_before_relaxing": "O, O at 0.9 Å, Nb₂O at 1.5 Å, O at 2.2 Å", "on_the_relaxed_bare_face": "each element's outermost atom lies at a depth of 0.0 Å for O and 1.4 Å for Nb", "hse06_gap_eV": 4.11, "r2scan_rvv10_gap_without_spin_orbit_coupling_eV": 3.09, "spin_orbit_coupling_included": true, "bare_ionisation_energy_eV": 8.95, "bare_electron_affinity_eV": 4.85}, "film": {"formula": "PtS", "space_group": "P4_2/mmc", "lattice_lengths_A": [3.476, 3.476, 6.121], "face": "(110)", "cells_in_the_ending": 1, "outer_planes_before_relaxing": "Pt, S₂ at 1.2 Å, Pt₂ at 2.5 Å (the cut goes through a plane of Pt₂, and leaves it partly filled, with Pt)", "on_the_relaxed_bare_face": "each element's outermost atom lies at a depth of 0.0 Å for S and 0.0 Å for Pt", "note": "The lattice lengths are the unstrained crystal's, and the bare levels the strained film's.", "hse06_gap_eV": 1.57, "r2scan_rvv10_gap_without_spin_orbit_coupling_eV": 0.8, "spin_orbit_coupling_included": true, "bare_ionisation_energy_eV": 6.3, "bare_electron_affinity_eV": 4.73}, "fit": "2 cells of PtS(110) on 2 of Nb₂O₅(001), with [1-10] along [010], in 62.2 Å² and 170 atoms; the film is strained by +4.3% and −1.0% in the plane and −3.4% along its normal", "values": {"valence_offset_eV": 2.76, "conduction_offset_eV": 0.22, "work_of_separation_J_per_m2": 0.46, "shortest_distance_across_A": 2.04, "interface_dipole_eV": 0.11, "alignment": "staggered (type II), with the lower conduction edge in Nb₂O₅ and the higher valence edge in PtS"}, "standard_errors": {}, "definitions": {"valence_offset_eV": "The film's valence edge less the substrate's.", "conduction_offset_eV": "The film's conduction edge less the substrate's.", "work_of_separation_J_per_m2": "The energy to part the interface into two relaxed slabs, with the film still strained.", "shortest_distance_across_A": "The shortest distance between an atom of the substrate and one of the film.", "interface_dipole_eV": "How far joining raises the film's levels against the substrate's, from where a common vacuum level puts them."}, "search": ["the learned potential PET-MAD, with D3's dispersion, relaxed 32 placings, and has a work of separation of 0.50 J/m² for this one", "Nb₂O₅ ends, before relaxing and in one cell of its face, in O, O at 0.9 Å, Nb₂O at 1.5 Å, O at 2.2 Å", "PtS ends, before relaxing and in one cell of its face, in Pt, S₂ at 1.2 Å, Pt₂ at 2.5 Å (the cut goes through a plane of Pt₂, and leaves it partly filled, with Pt)"], "other_endings": [], "bonding": "shortest distance across 2.04 Å (Pt–O, the film's atom first); contacts within 1.17 times their covalent radii and 0.7 Å of both atoms' shortest: Pt–O 3.2 per nm² at 2.04–2.21 Å, Pt–Nb 1.6 per nm² at 2.76 Å", "structure": {"cell_A": [[4.868, 0.0, 0.0], [0.0, 12.77, 0.0], [0.0, 0.0, 53.76]], "symbols": "O O Nb O Nb O O O O Nb O Nb O O O O Nb O Nb O O O O Nb O Nb O O O O Nb O Nb O O O O Nb O Nb O O O O Nb O Nb O O O O Nb O Nb O O O O Nb O Nb O O O O Nb O Nb O O O O Nb O Nb O O O O Nb O Nb O O O O Nb O Nb O O O O Nb O Nb O O Pt S S Pt Pt S S Pt Pt S S Pt Pt S S Pt Pt S S Pt Pt S S Pt Pt S S Pt Pt S S Pt Pt S S Pt Pt S S Pt Pt S S Pt Pt S S Pt Pt S S Pt Pt S S Pt Pt S S Pt Pt S S Pt Pt S S Pt Pt S S Pt", "substrate_atoms": 98, "positions_from_the_learned_potential_A": [[4.67, 0.32, 6.66], [2.28, 1.42, 7.61], [3.74, 0.07, 8.06], [0.84, 4.54, 7.81], [1.22, 2.75, 8.4], [4.51, 1.91, 8.96], [2.74, 5.8, 9.37], [2.13, 3.0, 9.9], [2.75, 0.4, 10.31], [3.68, 5.74, 10.93], [4.37, 3.96, 10.9], [3.68, 2.14, 10.99], [0.35, 1.17, 11.62], [2.15, 5.05, 12.13], [2.71, 2.17, 12.49], [4.52, 6.04, 13.0], [1.18, 5.02, 13.65], [0.49, 3.24, 13.65], [1.18, 1.46, 13.66], [4.52, 0.44, 14.3], [2.71, 4.31, 14.81], [2.16, 1.45, 15.17], [0.35, 5.32, 15.68], [3.69, 4.3, 16.33], [4.38, 2.52, 16.33], [3.69, 0.74, 16.33], [2.79, 6.1, 16.98], [2.16, 3.59, 17.49], [2.71, 0.73, 17.84], [4.52, 4.6, 18.35], [1.18, 3.58, 19.0], [0.49, 1.8, 19.01], [1.18, 0.02, 19.01], [2.08, 5.38, 19.66], [2.7, 2.87, 20.17], [2.17, 12.75, 20.53], [0.32, 3.88, 21.06], [3.66, 2.88, 21.68], [4.39, 1.09, 21.74], [1.22, 5.73, 21.67], [2.75, 4.69, 22.38], [2.08, 2.1, 22.8], [0.28, 5.67, 23.28], [4.41, 3.11, 23.71], [1.14, 2.36, 24.3], [1.06, 0.49, 24.94], [3.55, 5.15, 24.33], [2.09, 3.83, 24.9], [4.23, 4.76, 25.92], [2.24, 6.71, 6.66], [4.71, 7.81, 7.61], [1.3, 6.46, 8.06], [3.27, 10.93, 7.81], [3.66, 9.13, 8.4], [2.08, 8.3, 8.96], [0.31, 12.18, 9.37], [4.56, 9.39, 9.9], [0.32, 6.79, 10.31], [1.25, 12.12, 10.93], [1.93, 10.35, 10.9], [1.25, 8.52, 10.99], [2.78, 7.55, 11.62], [4.59, 11.44, 12.13], [0.28, 8.55, 12.49], [2.08, 12.43, 13.0], [3.61, 11.41, 13.65], [2.92, 9.63, 13.65], [3.61, 7.84, 13.66], [2.08, 6.82, 14.3], [0.28, 10.7, 14.81], [4.59, 7.83, 15.17], [2.79, 11.71, 15.68], [1.26, 10.69, 16.33], [1.95, 8.91, 16.33], [1.26, 7.12, 16.33], [0.35, 12.49, 16.98], [4.59, 9.98, 17.49], [0.28, 7.11, 17.84], [2.08, 10.99, 18.35], [3.61, 9.97, 19.0], [2.92, 8.19, 19.01], [3.61, 6.4, 19.01], [4.52, 11.77, 19.66], [0.3, 9.24, 20.16], [4.57, 6.4, 20.56], [2.83, 10.25, 21.05], [1.27, 9.31, 21.65], [1.94, 7.46, 21.74], [3.76, 12.08, 21.67], [0.42, 11.07, 22.27], [4.72, 8.49, 22.95], [2.87, 12.05, 23.29], [2.22, 9.57, 23.65], [3.74, 8.84, 24.39], [3.18, 6.99, 24.71], [1.57, 11.42, 24.63], [0.02, 10.35, 24.82], [2.56, 10.82, 26.01], [3.93, 5.63, 47.1], [0.83, 4.27, 47.04], [0.45, 1.01, 47.05], [1.76, 5.99, 45.68], [4.38, 2.74, 45.84], [3.15, 4.4, 44.56], [3.06, 1.25, 44.58], [4.34, 6.04, 43.42], [1.91, 2.84, 43.37], [0.67, 4.44, 42.21], [0.67, 1.25, 42.22], [1.88, 6.04, 41.03], [4.32, 2.85, 41.03], [3.1, 4.44, 39.84], [3.1, 1.25, 39.84], [4.32, 6.04, 38.65], [1.88, 2.85, 38.65], [0.67, 4.44, 37.46], [0.67, 1.25, 37.47], [1.88, 6.04, 36.28], [4.32, 2.85, 36.28], [3.1, 4.44, 35.09], [3.1, 1.25, 35.09], [4.32, 6.04, 33.9], [1.88, 2.85, 33.9], [0.67, 4.44, 32.71], [0.67, 1.25, 32.72], [1.92, 6.06, 31.57], [4.35, 2.85, 31.54], [3.18, 4.5, 30.4], [3.12, 1.23, 30.4], [4.35, 6.1, 29.14], [1.86, 2.89, 29.38], [0.92, 4.57, 28.16], [0.67, 1.35, 28.07], [4.58, 3.08, 26.99], [3.93, 12.01, 47.1], [0.83, 10.66, 47.04], [0.45, 7.39, 47.05], [1.76, 12.37, 45.68], [4.38, 9.13, 45.84], [3.15, 10.78, 44.56], [3.06, 7.64, 44.58], [4.34, 12.42, 43.42], [1.91, 9.23, 43.37], [0.67, 10.83, 42.21], [0.67, 7.64, 42.22], [1.88, 12.43, 41.03], [4.32, 9.23, 41.03], [3.1, 10.83, 39.84], [3.1, 7.64, 39.84], [4.32, 12.43, 38.65], [1.88, 9.23, 38.65], [0.67, 10.83, 37.46], [0.67, 7.64, 37.47], [1.88, 12.43, 36.28], [4.32, 9.23, 36.28], [3.1, 10.83, 35.09], [3.1, 7.64, 35.09], [4.32, 12.43, 33.9], [1.88, 9.23, 33.9], [0.67, 10.83, 32.71], [0.67, 7.64, 32.72], [1.91, 12.42, 31.57], [4.31, 9.23, 31.48], [3.03, 10.82, 30.32], [3.01, 7.67, 30.3], [4.3, 12.44, 29.14], [1.63, 9.28, 29.14], [0.42, 10.83, 27.89], [0.32, 7.82, 27.83], [3.63, 9.37, 27.22]], "relaxed_positions_A": [[4.67, 0.32, 6.66], [2.28, 1.42, 7.61], [3.74, 0.07, 8.06], [0.84, 4.54, 7.81], [1.22, 2.75, 8.4], [4.51, 1.91, 8.96], [2.74, 5.8, 9.37], [2.13, 3.0, 9.9], [2.75, 0.4, 10.31], [3.68, 5.74, 10.93], [4.37, 3.96, 10.9], [3.68, 2.14, 10.99], [0.35, 1.17, 11.62], [2.15, 5.05, 12.13], [2.71, 2.17, 12.49], [4.52, 6.04, 13.0], [1.18, 5.02, 13.65], [0.49, 3.24, 13.65], [1.18, 1.46, 13.66], [4.52, 0.44, 14.3], [2.71, 4.31, 14.81], [2.16, 1.45, 15.17], [0.35, 5.32, 15.68], [3.69, 4.3, 16.33], [4.38, 2.52, 16.33], [3.69, 0.74, 16.33], [2.79, 6.1, 16.98], [2.16, 3.59, 17.49], [2.71, 0.73, 17.84], [4.52, 4.6, 18.35], [1.18, 3.58, 19.0], [0.49, 1.8, 19.01], [1.18, 0.02, 19.01], [2.08, 5.38, 19.66], [2.69, 2.89, 20.18], [2.17, 12.77, 20.51], [0.32, 3.89, 21.05], [3.66, 2.86, 21.7], [4.4, 1.1, 21.7], [1.23, 5.7, 21.7], [2.77, 4.72, 22.37], [2.09, 2.12, 22.81], [0.28, 5.68, 23.28], [4.42, 3.11, 23.7], [1.15, 2.37, 24.34], [1.18, 0.49, 24.95], [3.55, 5.17, 24.38], [2.07, 3.89, 24.86], [4.23, 4.69, 25.94], [2.24, 6.71, 6.66], [4.71, 7.81, 7.61], [1.3, 6.46, 8.06], [3.27, 10.93, 7.81], [3.66, 9.13, 8.4], [2.08, 8.3, 8.96], [0.31, 12.18, 9.37], [4.56, 9.39, 9.9], [0.32, 6.79, 10.31], [1.25, 12.12, 10.93], [1.93, 10.35, 10.9], [1.25, 8.52, 10.99], [2.78, 7.55, 11.62], [4.59, 11.44, 12.13], [0.28, 8.55, 12.49], [2.08, 12.43, 13.0], [3.61, 11.41, 13.65], [2.92, 9.63, 13.65], [3.61, 7.84, 13.66], [2.08, 6.82, 14.3], [0.28, 10.7, 14.81], [4.59, 7.83, 15.17], [2.79, 11.71, 15.68], [1.26, 10.69, 16.33], [1.95, 8.91, 16.33], [1.26, 7.12, 16.33], [0.35, 12.49, 16.98], [4.59, 9.98, 17.49], [0.28, 7.11, 17.84], [2.08, 10.99, 18.35], [3.61, 9.97, 19.0], [2.92, 8.19, 19.01], [3.61, 6.4, 19.01], [4.52, 11.77, 19.66], [0.28, 9.23, 20.17], [4.58, 6.4, 20.54], [2.81, 10.27, 21.02], [1.26, 9.29, 21.68], [1.94, 7.45, 21.71], [3.76, 12.06, 21.67], [0.41, 11.09, 22.2], [4.76, 8.55, 23.03], [2.88, 12.07, 23.27], [2.26, 9.6, 23.59], [3.74, 8.92, 24.48], [3.21, 7.03, 24.74], [1.66, 11.4, 24.69], [0.09, 10.46, 24.78], [2.73, 10.57, 25.93], [4.0, 5.48, 47.08], [0.9, 4.13, 47.02], [0.52, 0.86, 47.03], [1.83, 5.85, 45.66], [4.45, 2.6, 45.82], [3.22, 4.25, 44.54], [3.13, 1.11, 44.56], [4.41, 5.89, 43.4], [1.98, 2.7, 43.34], [0.73, 4.3, 42.19], [0.74, 1.11, 42.19], [1.95, 5.9, 41.0], [4.39, 2.71, 41.01], [3.17, 4.3, 39.82], [3.17, 1.11, 39.82], [4.39, 5.9, 38.63], [1.95, 2.71, 38.63], [0.73, 4.3, 37.44], [0.74, 1.11, 37.44], [1.95, 5.9, 36.26], [4.39, 2.71, 36.26], [3.17, 4.3, 35.07], [3.17, 1.11, 35.07], [4.39, 5.9, 33.88], [1.95, 2.71, 33.88], [0.73, 4.3, 32.69], [0.74, 1.11, 32.7], [1.97, 5.91, 31.5], [4.4, 2.7, 31.52], [3.25, 4.34, 30.35], [3.18, 1.1, 30.33], [4.48, 5.95, 29.12], [1.95, 2.77, 29.24], [1.03, 4.45, 28.04], [0.74, 1.19, 27.95], [4.6, 2.97, 26.98], [4.0, 11.87, 47.08], [0.9, 10.51, 47.02], [0.52, 7.25, 47.03], [1.83, 12.23, 45.66], [4.45, 8.98, 45.82], [3.22, 10.64, 44.54], [3.13, 7.49, 44.56], [4.41, 12.28, 43.4], [1.98, 9.08, 43.34], [0.73, 10.69, 42.19], [0.74, 7.49, 42.19], [1.95, 12.28, 41.0], [4.39, 9.09, 41.01], [3.17, 10.69, 39.82], [3.17, 7.49, 39.82], [4.39, 12.28, 38.63], [1.95, 9.09, 38.63], [0.73, 10.69, 37.44], [0.74, 7.49, 37.44], [1.95, 12.28, 36.26], [4.39, 9.09, 36.26], [3.17, 10.69, 35.07], [3.17, 7.49, 35.07], [4.39, 12.28, 33.88], [1.95, 9.09, 33.88], [0.73, 10.69, 32.69], [0.74, 7.49, 32.7], [1.96, 12.28, 31.51], [4.36, 9.1, 31.48], [3.12, 10.69, 30.29], [3.11, 7.52, 30.27], [4.39, 12.29, 29.09], [1.75, 9.14, 29.11], [0.57, 10.7, 27.84], [0.5, 7.64, 27.83], [3.82, 9.15, 27.23]], "largest_force_eV_per_A": 0.081}, "notes_on_the_results": {"warnings": ["PtS's bare levels, and so the dipole, are those of its partly filled plane, and may be far from a real surface's. So may the line-up, where the crystals hardly bond.", "Alone, the slab of PtS has rearranged, moving an atom of Pt by 1.3 Å. Its bare levels are that slab's, and the work is measured against it."]}, "run_times": ["structure search with the learned potential PET-MAD and D3 (170 atoms): 366 s on 16 vCPUs (AMD EPYC).", "r²SCAN+rVV10 potentials and edges of a bulk crystal in our DFT code, 2 runs (4 to 14 atoms): 8 s each on 16 vCPUs (Intel Xeon).", "HSE06 band edges of a bulk crystal in our DFT code, 2 runs (4 to 14 atoms): 8 to 19 s each on 16 vCPUs (Intel Xeon).", "r²SCAN+rVV10 relaxation of a slab in our DFT code, 3 runs (72 to 170 atoms): 92 to 1,775 s each on 16 vCPUs (AMD EPYC).", "r²SCAN+rVV10 single point of a slab in our DFT code, 3 runs (72 to 170 atoms): 80 to 610 s each on 16 vCPUs (AMD EPYC, Intel Xeon)."]}